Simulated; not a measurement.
{"formula": "Sr2SiSe2S2", "space_group": "P2_1/m", "property": "dielectric response", "method": {"name": "r²SCAN perturbation theory for the field, and r²SCAN+rVV10 finite displacements for the vibrations, at 0 K", "program": "dft", "known_error": "In our tests against measurements, in r²SCAN, electronic permittivities of main-group and closed-shell compounds were typically 4% too high (65 crystals), and static ones under 20 were 4% off (85, mostly measured at room temperature)."}, "notes": ["The indices and the reflectance, at normal incidence, hold well below the gap and above the vibrations, and the polarisability is by Clausius and Mossotti's relation. A single permittivity is a mean over directions, and the single index and the reflectance follow from the mean electronic permittivity. The principal indices are listed lowest first, and the birefringence is their spread.", "Tensors have x along a and y in the plane of a and b, and a Born tensor is that of the atom at its site's listed position, with a row for each direction of the field. An element's sites are numbered in the structure's order.", "The listed frequencies are harmonic, at Γ and transverse, with each degenerate set given once. Stability away from Γ wasn't calculated.", "The remaining notes are on the crystal's structure and ground state.", "The gap in r²SCAN+rVV10 is typically 20 to 30% too narrow, by our tests."], "values": {"static_permittivity": 15.6, "electronic_permittivity": 4.84, "ionic_permittivity": 10.8, "refractive_index": 2.2, "principal_refractive_indices": [2.188, 2.189, 2.221], "birefringence": 0.033, "reflectance_below_the_gap": 0.141, "electronic_polarisability_Å3_per_formula_unit": 24.0, "static_permittivity_tensor": [[9.9, 0, 0.38], [0, 26.9, 0], [0.38, 0, 9.96]], "electronic_permittivity_tensor": [[4.82, 0, -0.06], [0, 4.79, 0], [-0.06, 0, 4.9]], "born_charges_e": [{"site": "Sr1", "mean": 2.38, "tensor": [[2.68, 0, -0.24], [0, 2.46, 0], [-0.02, 0, 2.02]]}, {"site": "Sr2", "mean": 2.73, "tensor": [[2.47, 0, 0.18], [0, 2.58, 0], [-0.06, 0, 3.14]]}, {"site": "Si", "mean": 2.48, "tensor": [[2.53, 0, -0.15], [0, 2.17, 0], [-0.16, 0, 2.75]]}, {"site": "Se1", "mean": -1.98, "tensor": [[-2.45, 0, 0.68], [0, -1.51, 0], [0.8, 0, -1.97]]}, {"site": "Se2", "mean": -1.87, "tensor": [[-1.61, 0, -0.36], [0, -1.48, 0], [-0.5, 0, -2.52]]}, {"site": "S", "mean": -1.87, "tensor": [[-1.81, -0.12, -0.06], [-0.15, -2.11, -0.1], [-0.03, -0.04, -1.71]]}], "infrared_active_frequencies_cm-1": [38, 66, 74, 86, 96, 125, 133, 151, 154, 155, 180, 199, 226, 254, 324, 440, 521, 522], "permittivity_that_each_adds": [6.63, 0.01, 0.04, 0.39, 0.13, 1.11, 0.85, 0.08, 0.2, 0.42, 0.0, 0.15, 0.17, 0.05, 0.08, 0.21, 0.11, 0.12], "other_optical_frequencies_cm-1": [59, 64, 71, 88, 88, 89, 92, 107, 117, 123, 137, 143, 150, 196, 204, 242, 246, 326, 433, 519, 525], "highest_polar_longitudinal_frequency_cm-1": 543}, "structure": {"cell": {"a": 6.773, "b": 6.647, "c": 8.355, "beta": 108.03}, "sites": [["Sr", "2e", 0.219, 0.25, 0.0514], ["Sr", "2e", 0.2517, 0.25, 0.5631], ["Si", "2e", 0.7838, 0.25, 0.2013], ["Se", "2e", 0.591, 0.25, 0.3802], ["Se", "2e", 0.6127, 0.25, 0.9221], ["S", "4f", 0.0112, 0.5011, 0.7425]], "relaxed_in": "r²SCAN+rVV10", "starting_structure": "a guess, made by putting other elements into another crystal's structure, and relaxing or resizing it with learned potentials"}, "ground_state": {"method": "r²SCAN+rVV10", "program": "dft", "energy_above_hull_meV_per_atom": 0, "magnetic_order": "none"}, "notes_on_the_results": {"notes": ["Of the 10.8 that the ions add to the mean permittivity, 6.63 comes from the vibration at 38 cm⁻¹ (kinetic energy 53% Se and 38% Sr) and 1.11 from that at 125 cm⁻¹ (64% Sr and 33% Se). The polar vibrations' mean frequency, weighted by what each adds and taken over inverse squares, is 47 cm⁻¹.", "The lowest optical vibration's kinetic energy is 53% Se and 38% Sr, and the highest one's 61% Si and 39% S.", "The structure's symmetry forbids piezoelectricity."]}, "run_times": {"this_property": ["r²SCAN+rVV10 finite-difference Γ-point phonons with their ground state (14 atoms, 24 k-points): 82 s on 16 vCPUs (AMD EPYC).", "r²SCAN DFPT permittivity and Born charges with their ground state (14 atoms, 24 k-points, further k-points of its own for the field's response): 23 s on 16 vCPUs (AMD EPYC).", "Together these used 28 vCPU-minutes."]}}